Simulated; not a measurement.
{"formula": "TiNbSn", "space_group": "P6_3/mmc", "property": "magnetic ground state among collinear orders", "method": {"name": "r²SCAN", "program": "dft", "known_error": "On metals with no moment on V to Ni or in an f shell in our tests, it told rightly whether a magnet has a net moment or is an antiferromagnet in 4 of 7, gave moments to 7 of 18 that have no magnetic order, and made weak magnets' moments several times too large. Its competing phases and elements may have used any of our builds. Put on one zero, their energies agreed within 0.13 meV per atom in nine of ten, but about one magnetic run in fifty ended in another state."}, "notes": ["The values leave out spin–orbit coupling."], "structure": {"cell": {"a": 4.756, "c": 5.635}, "sites": [["Ti", "2c", "1/3", "2/3", 0.25], ["Nb", "2a", 0, 0, 0], ["Sn", "2d", "1/3", "2/3", 0.75]], "relaxed_in": "r²SCAN", "starting_structure": "a guess, made by putting other elements into another crystal's structure, and relaxing or resizing it with learned potentials"}, "values": {"magnetic_order": "none", "kind_of_order_is_decided_in_this_method": true, "net_moment_μB_per_formula_unit": 0.0}, "ground_state": {"method": "r²SCAN", "program": "dft", "energy_above_hull_meV_per_atom": 14}, "notes_on_the_results": {"notes": ["No lower state came from starting with parallel or opposed spins. The first, coarse run had moments, which died in the relaxation."]}}